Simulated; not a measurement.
{"material": "P2₁/m HfTe₃(001) on Fm-3m CaTe(100)", "family": "metals on semiconductors and insulators", "design": {"substrate": "CaTe", "film": "HfTe3", "fit": 1}, "method": "One abrupt interface between two stoichiometric slabs in vacuum, at 0 K, with the film strained to the substrate. Indices are on the axes of each space group's standard setting. Each crystal was relaxed beforehand in r²SCAN+rVV10 in VASP. The learned potential PET-MAD ranked its faces and endings, and with D3 chose the arrangement, and but for magnetic metals and some other magnets set the film's thinning and inner displacements and each slab's far face, which DFT holds as they are. r²SCAN+rVV10 in our DFT code (PAW, 480 eV, dipole correction) relaxed up to 6 Å on each side of the interface, and the same atoms of each slab alone, for up to three pairs of endings. The values are those of the pair with the highest work of separation less the cost of its two cuts, which is the potential's less what the bare slabs gain in DFT. Band edges are those of the unstrained bulk crystals in HSE06, plus any spin–orbit shift from r²SCAN in VASP, lined up by the atoms' potentials in each slab's middle, and followed to the interface along any field there.", "check_against_measurements": {"summary": "The barriers were compared with published measurements on 249 pairs, whatever face was measured and with a pair's two barriers related by its measured gap, and were 0.45 eV off for electrons and 0.53 for holes (root mean square), with the largest misses on wide gaps. Their differences between two substrates under one metal beat predicting none, though for electrons only narrowly without the gaps of over 5 eV, but those between two metals on one substrate didn't: they were 0.44 eV off against 0.38, though 70% of those measured at 0.2 eV or more had the right sign. The works were compared with those of 62 pairs, mostly from liquid drops on ceramics or glass and then raised by 28% (the median by which the solid metals' calculated surface energies exceed their liquids' measured surface tensions), and were 0.76 J/m² too high on average, most of all on nitrides, SiC and diamond, and their differences were worse than predicting none (1.04 against 0.54 J/m²). The dipole is unchecked. Where two metals' barriers were calculated to differ by 0.65 eV or more, the measured difference was typically a third of that, so a ranking of metals is the calculation's, and may not hold in real contacts. The 25 electron barriers that were calculated at 0.6 eV or less, with 1.5 eV or more for holes, were 0.5 eV too low on average. About a fifth of the library was added after this comparison: most of its magnets, ordered alloys and semimetals, every crystal of over 24 atoms, and those with Pr, Nd or a noble gas. Eleven electron barriers with those metals, seven of them Cr's, were then 0.77 eV off, or 0.43 without Cr on BN, which was 2.2 eV too low. Three more were stopped unfinished.", "properties": {"electron barrier": {"bar": "missed, with an error in a change of substrate of 0.63 eV, against a bar of 0.40 and 1.31 for predicting no change", "least_change_taken_as_resolved": "0.65 eV"}, "hole barrier": {"bar": "missed, with an error in a change of substrate of 0.80 eV, against a bar of 0.40 and 1.71 for predicting no change", "least_change_taken_as_resolved": "0.8 eV"}}, "failed": {"a barrier's change between two metals on one substrate": "an error of 0.44 eV, against a bar of 0.40 and 0.38 for predicting no change", "work of separation": "an error in a change of 1.04 J/m², against a bar of 0.45 and 0.54 for predicting no change"}}, "known_limit": "Against measurements of liquid metals on crystals with a gap, this method's works of separation did worse than predicting no change. They are those of ideal, clean faces, and can be many times the measured ones, above all on diamond, SiC and nitrides. Our DFT code often warns that a k-mesh, which is shifted off Γ, lacks the crystal's symmetry. For 107 bulk crystals with that warning, the HSE06 gaps were within 0.1 eV of VASP's. Its effect on the slabs is untested.", "warnings": ["Nothing tests how far the two crystals would react in time, or whether this interface could be grown. Other faces, endings or oxygen contents can give very different values."], "caution": "Some of these results are doubtful; see the notes after them.", "substrate": {"formula": "CaTe", "space_group": "Fm-3m", "lattice_lengths_A": [6.36, 6.36, 6.36], "face": "(100)", "cells_in_the_ending": 1, "outer_planes_before_relaxing": "CaTe, CaTe at 3.2 Å", "on_the_relaxed_bare_face": "each element's outermost atom lies at a depth of 0.0 Å for Te and 0.2 Å for Ca", "hse06_gap_eV": 2.02, "r2scan_rvv10_gap_without_spin_orbit_coupling_eV": 1.9, "spin_orbit_coupling_included": true, "bare_ionisation_energy_eV": 4.66, "bare_electron_affinity_eV": 2.64}, "film": {"formula": "HfTe3", "space_group": "P2_1/m", "lattice_lengths_A": [5.902, 3.93, 10.174], "face": "(001)", "cells_in_the_ending": 1, "outer_planes_before_relaxing": "Te₂, Hf at 1.7 Å, Te at 2.8 Å", "on_the_relaxed_bare_face": "each element's outermost atom lies at a depth of 0.0 Å for Te and 1.7 Å for Hf", "note": "The lattice lengths are the unstrained crystal's, and the bare levels the strained film's.", "bare_work_function_eV": 4.93}, "fit": "5 cells of HfTe₃(001) on 6 of CaTe(100), with [120] along [01-3], in 121.3 Å² and 152 atoms; the film is strained by +2.3% and +2.2% in the plane and −1.0% along its normal", "values": {"electron_barrier_eV": 2.13, "hole_barrier_eV": -0.1, "work_of_separation_J_per_m2": 0.31, "shortest_distance_across_A": 3.61, "interface_dipole_eV": 0.16}, "standard_errors": {"electron_barrier_eV": 0.2, "hole_barrier_eV": 0.2, "interface_dipole_eV": 0.2}, "definitions": {"electron_barrier_eV": "The substrate's conduction edge less the Fermi level.", "hole_barrier_eV": "The Fermi level less the substrate's valence edge.", "work_of_separation_J_per_m2": "The energy to part the interface into two relaxed slabs, with the film still strained.", "shortest_distance_across_A": "The shortest distance between an atom of the substrate and one of the film.", "interface_dipole_eV": "How far joining raises the film's levels against the substrate's, from where a common vacuum level puts them.", "standard_errors": "Rough allowances for tied endings, a field in a slab, charge in r²SCAN's bands or a semimetal's gap on the k-mesh. They aren't statistical, and leave out the method's own error."}, "search": ["the learned potential PET-MAD, with D3's dispersion, relaxed 32 placings, and has a work of separation of 0.36 J/m² for this one", "CaTe ends, before relaxing and in one cell of its face, in CaTe, CaTe at 3.2 Å", "HfTe₃ ends, before relaxing and in one cell of its face, in Te₂, Hf at 1.7 Å, Te at 2.8 Å"], "other_endings": [], "bonding": "shortest distance across 3.61 Å (Te–Ca, the film's atom first); contacts within 1.17 times their covalent radii and 0.7 Å of both atoms' shortest: Te–Ca 1.6 per nm² at 3.61–3.64 Å", "structure": {"cell_A": [[4.497, 8.994, 0.0], [-8.994, 8.994, 0.0], [0.0, 0.0, 50.4]], "symbols": "Ca Te Ca Te Ca Te Ca Te Ca Te Ca Te Ca Te Ca Te Ca Te Ca Te Ca Te Ca Te Ca Te Ca Te Ca Te Ca Te Ca Te Ca Te Ca Te Ca Te Ca Te Ca Te Ca Te Ca Te Ca Te Ca Te Ca Te Ca Te Ca Te Ca Te Ca Te Ca Te Ca Te Ca Te Ca Te Ca Te Te Te Hf Te Te Hf Te Te Te Te Hf Te Te Hf Te Te Te Te Hf Te Te Hf Te Te Te Te Hf Te Te Hf Te Te Te Te Hf Te Te Hf Te Te Te Te Hf Te Te Hf Te Te Te Te Hf Te Te Hf Te Te Te Te Hf Te Te Hf Te Te Te Te Hf Te Te Hf Te Te Te Te Hf Te Te Hf Te Te", "substrate_atoms": 72, "positions_from_the_learned_potential_A": [[-2.24, 6.74, 7.38], [-4.49, 4.5, 7.22], [-4.49, 4.5, 10.42], [-2.25, 6.75, 10.48], [-2.25, 6.75, 13.63], [-0.0, 13.49, 13.63], [-0.0, 13.49, 16.81], [-2.25, 6.75, 16.81], [-2.25, 6.74, 19.98], [-0.01, 13.49, 19.98], [-0.02, 13.47, 23.22], [-2.28, 6.76, 23.04], [-2.24, 11.24, 7.38], [-4.49, 8.99, 7.22], [-4.49, 9.0, 10.42], [-2.25, 11.24, 10.48], [-2.25, 11.24, 13.63], [-4.5, 8.99, 13.63], [-4.5, 8.99, 16.81], [-2.25, 11.24, 16.81], [-2.24, 11.24, 20.01], [-4.5, 9.0, 19.97], [-4.5, 9.03, 23.19], [-2.24, 11.22, 23.12], [-6.74, 6.74, 7.38], [-4.49, 13.49, 7.22], [-4.49, 13.49, 10.42], [-6.74, 6.75, 10.48], [-2.25, 15.74, 13.63], [-4.5, 13.49, 13.63], [-4.5, 13.49, 16.81], [-2.25, 15.74, 16.81], [-6.74, 6.75, 19.99], [-4.5, 13.49, 19.97], [-4.5, 13.46, 23.18], [-6.74, 6.75, 23.08], [-6.74, 11.24, 7.38], [-8.99, 8.99, 7.22], [-8.99, 9.0, 10.42], [-6.74, 11.24, 10.48], [-6.75, 11.24, 13.63], [0.0, 0.0, 13.63], [0.0, 0.0, 16.81], [-6.75, 11.24, 16.81], [-6.75, 11.24, 20.02], [4.49, 8.99, 19.98], [-8.96, 9.0, 23.23], [-6.76, 11.26, 23.13], [2.25, 6.74, 7.38], [0.0, 4.5, 7.22], [0.01, 4.5, 10.42], [2.25, 6.75, 10.48], [2.25, 6.75, 13.63], [0.0, 4.5, 13.63], [0.0, 4.5, 16.81], [2.25, 6.75, 16.81], [2.25, 6.74, 20.0], [-0.0, 4.5, 19.98], [-0.05, 4.51, 23.22], [2.26, 6.73, 23.11], [-2.24, 2.25, 7.38], [0.0, 8.99, 7.22], [0.01, 9.0, 10.42], [-2.25, 2.25, 10.48], [2.25, 11.24, 13.63], [0.0, 8.99, 13.63], [0.0, 8.99, 16.81], [2.25, 11.24, 16.81], [-2.25, 2.25, 20.04], [0.0, 8.99, 19.98], [0.03, 8.99, 23.19], [-2.25, 2.26, 23.19], [-0.27, 7.4, 43.18], [-1.53, 9.88, 43.15], [-2.7, 7.73, 41.5], [-4.05, 10.44, 40.39], [-0.9, 8.63, 39.35], [-2.26, 11.35, 38.25], [-3.41, 9.19, 36.62], [-1.98, 6.26, 36.54], [-0.91, 8.71, 33.22], [-2.19, 11.17, 33.15], [-3.34, 9.02, 31.52], [-2.0, 6.32, 30.43], [-1.55, 9.94, 29.38], [-0.21, 7.24, 28.29], [-4.1, 10.4, 26.6], [-2.66, 7.62, 26.73], [-2.97, 12.8, 43.18], [-4.23, 15.28, 43.15], [-5.39, 13.13, 41.5], [2.25, 6.85, 40.39], [-3.59, 14.03, 39.35], [-4.96, 16.74, 38.25], [-6.11, 14.59, 36.62], [-4.67, 11.66, 36.54], [-3.61, 14.11, 33.22], [-4.89, 16.57, 33.15], [-6.04, 14.42, 31.52], [-4.7, 11.74, 30.38], [-4.24, 15.32, 29.39], [-2.87, 12.62, 28.23], [2.26, 6.83, 26.8], [-5.28, 13.03, 26.54], [3.32, 9.2, 43.18], [-2.43, 2.69, 43.15], [0.9, 9.53, 41.5], [-0.45, 12.24, 40.39], [2.7, 10.43, 39.35], [-3.16, 4.15, 38.25], [0.19, 10.99, 36.62], [1.62, 8.06, 36.54], [2.68, 10.51, 33.22], [-3.09, 3.98, 33.15], [0.25, 10.82, 31.52], [1.59, 8.16, 30.43], [-2.45, 2.73, 29.38], [3.38, 9.07, 28.26], [-0.42, 12.26, 26.55], [0.92, 9.38, 26.54], [-3.87, 5.6, 43.18], [-5.13, 8.08, 43.15], [-1.8, 14.93, 41.5], [-7.65, 8.65, 40.39], [-4.49, 6.83, 39.35], [-5.85, 9.55, 38.25], [-7.01, 7.39, 36.62], [-1.08, 13.45, 36.54], [-4.51, 6.91, 33.22], [-5.79, 9.38, 33.15], [-6.94, 7.23, 31.52], [-1.1, 13.52, 30.41], [-5.16, 8.14, 29.38], [-3.77, 5.41, 28.26], [-7.7, 8.63, 26.56], [-1.73, 14.85, 26.72], [-6.57, 11.0, 43.18], [1.17, 4.49, 43.15], [0.0, 2.33, 41.5], [-1.35, 5.05, 40.39], [-7.19, 12.23, 39.35], [0.44, 5.95, 38.25], [-0.71, 3.79, 36.62], [-8.27, 9.86, 36.54], [-7.21, 12.31, 33.22], [0.51, 5.78, 33.15], [-0.65, 3.63, 31.52], [-8.29, 9.93, 30.4], [1.16, 4.52, 29.38], [-6.52, 10.84, 28.22], [-1.3, 5.05, 26.59], [0.04, 2.26, 26.64]], "relaxed_positions_A": [[-2.24, 6.74, 7.38], [-4.49, 4.5, 7.22], [-4.49, 4.5, 10.42], [-2.25, 6.75, 10.48], [-2.25, 6.75, 13.63], [0.0, 13.49, 13.63], [0.0, 13.49, 16.81], [-2.25, 6.75, 16.81], [-2.25, 6.75, 19.96], [0.01, 13.48, 19.97], [0.0, 13.46, 23.1], [-2.26, 6.76, 23.1], [-2.24, 11.24, 7.38], [-4.49, 8.99, 7.22], [-4.49, 9.0, 10.42], [-2.25, 11.24, 10.48], [-2.25, 11.24, 13.63], [-4.5, 8.99, 13.63], [-4.5, 8.99, 16.81], [-2.25, 11.24, 16.81], [-2.24, 11.24, 19.99], [-4.5, 8.99, 19.95], [-4.49, 9.01, 23.07], [-2.24, 11.22, 23.16], [-6.74, 6.74, 7.38], [-4.49, 13.49, 7.22], [-4.49, 13.49, 10.42], [-6.74, 6.75, 10.48], [-2.25, 15.74, 13.63], [-4.5, 13.49, 13.63], [-4.5, 13.49, 16.81], [-2.25, 15.74, 16.81], [-6.74, 6.74, 19.98], [-4.5, 13.49, 19.97], [-4.5, 13.45, 23.1], [-6.73, 6.72, 23.15], [-6.74, 11.24, 7.38], [-8.99, 8.99, 7.22], [-8.99, 9.0, 10.42], [-6.74, 11.24, 10.48], [-6.75, 11.24, 13.63], [0.0, 0.0, 13.63], [0.0, 0.0, 16.81], [-6.75, 11.24, 16.81], [-6.75, 11.24, 19.99], [4.5, 8.98, 19.98], [-8.95, 9.0, 23.13], [-6.75, 11.24, 23.15], [2.25, 6.74, 7.38], [0.0, 4.5, 7.22], [0.01, 4.5, 10.42], [2.25, 6.75, 10.48], [2.25, 6.75, 13.63], [0.0, 4.5, 13.63], [0.0, 4.5, 16.81], [2.25, 6.75, 16.81], [2.25, 6.74, 19.99], [0.0, 4.5, 19.97], [-0.03, 4.49, 23.1], [2.26, 6.73, 23.2], [-2.24, 2.25, 7.38], [0.0, 8.99, 7.22], [0.01, 9.0, 10.42], [-2.25, 2.25, 10.48], [2.25, 11.24, 13.63], [0.0, 8.99, 13.63], [0.0, 8.99, 16.81], [2.25, 11.24, 16.81], [-2.24, 2.25, 20.01], [0.01, 8.99, 19.97], [0.02, 9.0, 23.1], [-2.23, 2.25, 23.2], [-0.28, 7.41, 43.25], [-1.54, 9.89, 43.21], [-2.7, 7.74, 41.56], [-4.06, 10.45, 40.46], [-0.9, 8.64, 39.41], [-2.26, 11.36, 38.31], [-3.42, 9.2, 36.69], [-1.98, 6.27, 36.6], [-0.92, 8.72, 33.29], [-2.2, 11.18, 33.22], [-3.35, 9.03, 31.59], [-2.0, 6.33, 30.51], [-1.56, 9.95, 29.44], [-0.22, 7.26, 28.37], [-4.13, 10.46, 26.66], [-2.66, 7.59, 26.79], [-2.98, 12.81, 43.25], [-4.24, 15.29, 43.21], [-5.4, 13.14, 41.56], [2.24, 6.86, 40.46], [-3.6, 14.04, 39.41], [-4.96, 16.75, 38.31], [-6.11, 14.6, 36.69], [-4.68, 11.67, 36.6], [-3.62, 14.12, 33.29], [-4.9, 16.58, 33.22], [-6.05, 14.43, 31.59], [-4.71, 11.75, 30.46], [-4.25, 15.33, 29.45], [-2.88, 12.61, 28.32], [2.24, 6.86, 26.87], [-5.27, 13.02, 26.6], [3.32, 9.21, 43.25], [-2.44, 2.7, 43.21], [0.89, 9.54, 41.56], [-0.46, 12.25, 40.46], [2.69, 10.44, 39.41], [-3.16, 4.16, 38.31], [0.18, 11.0, 36.69], [1.61, 8.07, 36.6], [2.68, 10.52, 33.29], [-3.1, 3.99, 33.22], [0.25, 10.83, 31.59], [1.59, 8.17, 30.51], [-2.46, 2.74, 29.44], [3.35, 9.09, 28.34], [-0.44, 12.28, 26.62], [0.91, 9.38, 26.61], [-3.88, 5.61, 43.25], [-5.14, 8.09, 43.21], [-1.8, 14.94, 41.56], [-7.66, 8.66, 40.46], [-4.5, 6.84, 39.41], [-5.86, 9.56, 38.31], [-7.01, 7.4, 36.69], [-1.08, 13.46, 36.6], [-4.52, 6.92, 33.29], [-5.8, 9.39, 33.22], [-6.95, 7.24, 31.59], [-1.11, 13.53, 30.49], [-5.16, 8.15, 29.45], [-3.78, 5.4, 28.36], [-7.73, 8.68, 26.64], [-1.73, 14.83, 26.82], [-6.58, 11.01, 43.25], [1.16, 4.5, 43.21], [-0.0, 2.34, 41.56], [-1.36, 5.06, 40.46], [-7.2, 12.24, 39.41], [0.43, 5.96, 38.31], [-0.72, 3.8, 36.69], [-8.28, 9.87, 36.6], [-7.22, 12.32, 33.29], [0.5, 5.79, 33.22], [-0.65, 3.64, 31.59], [-8.29, 9.94, 30.48], [1.15, 4.53, 29.45], [-6.52, 10.85, 28.31], [-1.33, 5.11, 26.66], [0.06, 2.24, 26.7]], "largest_force_eV_per_A": 0.018}, "notes_on_the_results": {"warnings": ["The Fermi level has reached r²SCAN's own valence band, whose carriers hold it back, so the barriers are less sure. The edges are read just behind the relaxed atoms.", "A negative barrier's size isn't reliable, since the edges were corrected after the charge had settled, and the k-mesh misses the band's extremum. It means that there is little or no barrier, and that the other is about the gap."]}, "run_times": ["structure search with the learned potential PET-MAD and D3 (152 atoms): 160 s on 16 vCPUs (AMD EPYC).", "r²SCAN+rVV10 potentials and edges of a bulk crystal in our DFT code (2 atoms): 4 s on 16 vCPUs (AMD EPYC).", "HSE06 band edges of a bulk crystal in our DFT code (2 atoms): 4 s on 16 vCPUs (AMD EPYC).", "r²SCAN+rVV10 relaxation of a slab in our DFT code, 3 runs (72 to 152 atoms): 50 to 1,113 s each on 16 vCPUs (AMD EPYC).", "r²SCAN+rVV10 single point of a slab in our DFT code (152 atoms): 438 s on 60 vCPUs (AMD EPYC).", "r²SCAN+rVV10 single point of a slab in our DFT code, 2 runs (72 to 80 atoms): 198 to 288 s each on 16 vCPUs (AMD EPYC)."]}